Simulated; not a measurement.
{"formula": "CsSeO3F", "space_group": "P2_1/c", "property": "Bader charges", "method": {"name": "r²SCAN, with Bader's analysis of the density", "program": "our DFT code", "known_error": "In our tests on over 100 crystals, our DFT code's and VASP's mean charges of an element differed by 0.01 e in the median, and by about 0.3 e at most, in perchlorates, where our DFT code's match a calculation with all the electrons."}, "notes": ["A Bader charge is not an oxidation state: in a salt it's usually smaller, and in an alloy it also counts how the atoms share the space.", "Our own script averages the atoms' charges, and gives any maximum of the density on a bond between two like atoms of a non-metal or metalloid to those atoms.", "The remaining notes are on the crystal's structure and ground state.", "The gap in r²SCAN is typically 20 to 30% too narrow, by our tests."], "values": {"mean_charges_e": {"Cs": 0.94, "Se": 2.95, "O": -1.08, "F": -0.66}, "mean_basin_volumes_Å3": {"Cs": 35.9, "Se": 8.9, "O": 19.1, "F": 17.3}}, "structure": {"cell": {"a": 8.311, "b": 8.055, "c": 8.336, "beta": 120.49}, "sites": [["Cs", "4e", 0.2393, 0.0999, 0.4912], ["Se", "4e", 0.2347, 0.5798, 0.5035], ["O", "4e", 0.0784, 0.7047, 0.4936], ["O", "4e", 0.173, 0.0277, 0.818], ["O", "4e", 0.3583, 0.0198, 0.1962], ["F", "4e", 0.4006, 0.7199, 0.506]], "relaxed_in": "r²SCAN", "starting_structure": "a guess, made by putting other elements into another crystal's structure, and relaxing or resizing it with learned potentials"}, "ground_state": {"method": "r²SCAN", "program": "our DFT code", "energy_above_hull_meV_per_atom": 0, "magnetic_order": "none"}, "run_times": {"this_property": ["Our DFT code, r²SCAN single point with Bader charges (24 atoms, 90 k-points): 21 s on 16 vCPUs (Intel Xeon)."]}}